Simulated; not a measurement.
{"property": "local vibrational modes of a defect", "host": "4H-SiC", "formula": "SiC", "defect": "B on a site of Si paired with Mg on a site of Si", "symbol": "B_Si–Mg_Si", "charge": "-2", "space_group_of_the_host": "P6_3mc", "series": ["Local modes of B on a site of Si paired with another defect, in 4H-SiC", "Local modes of B_Si–Mg_Si in 4H-SiC, by charge", "Local modes of B_Si–Mg_Si(-2) across hosts"], "method": "Every value is calculated by DFT, and not measured, in the plane-wave PAW program VASP 6.6.1, and is in the meta-GGA r²SCAN unless it's under another method's name. The cell has 96 sites, on the lattice of r²SCAN in our DFT code, with one mean-value k-point, a cutoff of 500 eV and the PAW files B_GW, C_GW_new, Mg and Si. Its charge has a uniform background, and its forces no correction for that. Each run began with a rough one in PBEsol, from neutral atoms, whose mismatch in charge can set off a BRMIX warning there. The form and spin that it starts from were the lowest at this charge in HSE06, in a search of many sites, shapes and spins in our DFT code, on an earlier build, in which this charge is stable for some Fermi levels. That leaves out states whose carrier spreads into the host's bands. Such a search misses a lower form in about 4% of cases. r²SCAN relaxed that start, and moved the light atom (B#1) by ±0.02 Å along three axes. The other force constants began as the perfect supercell's in r²SCAN, with guessed springs for new bonds. Those that a local mode needs were then calculated, by further moves along it, until at least 95% of it lay along calculated moves. That analysis is by our own code. To compare methods, the screened hybrid HSE06 and the GGAs PBEsol and RPBE were each set to relax the defect in that cell, and to move it there along the highest of those modes, up to three (only the highest of a degenerate set), allowing for a small change in their shape. All keep that one lattice. Each method's own would change its values. There is no dispersion term, spin–orbit coupling, temperature or zero-point expansion of the lattice.", "lab_check": "For modes of heavier atoms, r²SCAN passed a check against 45 measured lines in semiconductors, with none in an oxide. It found no mode for one. Its harmonic values of the rest were 2.0% off on average and 9% at worst, and its changes between defects in one host were 8% off, with the right sign in 269 of the 270 that were over 3%. HSE06 was about 2% off, and PBEsol and RPBE 3 to 4% too low. Over both H and heavier atoms, 45 isotope shifts were 4.6% off. Most of the measured lines were read in abstracts, reviews and tables, and no mode in a gap of the host's bands was among them.", "known_error": "In 95 defects in oxides, nitrides and other crystals with wide gaps, a cell of about twice this size changed local modes by 0.5% on average and 2.6% at most, but for one that relaxed otherwise. A 2×2×2 k-mesh changed those of about 120 defects by 0.2% on average and 3% at most. Harder PAW files at 950 eV changed 115 defects' modes by 0.5% on average and 7% at most. Moving every atom changed three defects' by at most 0.2%. A mode near a band's edge can count as local in one cell and not in another, and one can be missed if it's weakly localised, above all in a gap, or if it lies mostly on a displaced neighbour. Under 1,000 cm⁻¹ HSE06's values, which come from its forces, are now and then rough. ", "definitions": "A local mode here lies outside the perfect crystal's phonon bands (over 1% above their top, or in a gap and 2.5% clear of them), and has at least 30% of its kinetic energy on the light atoms and their neighbours. The defect's other atoms may have modes of their own, which are given apart, and only where they were calculated and lie over 2% above the bands. The point group is that of the atoms within about 3 Å of the defect, to 0.05 Å. Modes that it makes degenerate are given as one, at their mean, since the cell's shape and its k-points can split them, and can lower the point group too. Wavenumbers are harmonic unless they're called anharmonic, and are for each element's commonest isotope. Whether a mode shows in infrared absorption or Raman scattering isn't calculated. A light atom's force constants and own wavenumbers are with every other atom held, along its three principal axes, and aren't lines of a spectrum. Its quartiles are those of the wavenumbers among which its kinetic energy along that axis is shared once all atoms move. Inside the host's bands these are rough, since they rest mostly on the perfect crystal's force constants, and are no sharp lines. A small v is a vacancy.", "structure_in_r²SCAN": {"shape": "One Mg lies on a 4-fold site of Si, with 4 C at 2.07 to 2.18 Å. One B lies on a 4-fold site of Si, with 4 C at 1.66 to 1.80 Å. Those two atoms are 3.05 Å apart.", "point_group": "C1", "atoms_Å": {"B#1": "0.000 0.000 0.000", "C#2": "1.419 0.551 -0.671", "C#3": "-1.428 0.837 -0.602", "C#4": "0.014 -0.005 1.772", "C#5": "0.021 -1.695 -0.611", "Mg#6": "1.533 2.635 -0.046"}, "largest_force_left_eV/Å": 0.006}, "electrons_in_r²SCAN": {"net_spin_μB": 1, "moments_in_the_atoms'_spheres_μB": {"C#2": 0.34, "C#5": 0.08}, "least_gap_within_one_spin_at_the_k_point_eV": 0.95, "energies_of_other_net_spins_above_it_unrelaxed_eV": {"3 μB": 2.84}}, "top_of_the_host's_phonon_bands_in_r²SCAN": "956 cm⁻¹, from the force constants of a perfect cell of 160 sites. Those lack the long-range field of the longest longitudinal optical waves, which may lie higher, or in a gap. Without that field a gap among the optical bands can also close, and a mode in it then isn't listed.", "local_modes": [{"r²SCAN_wavenumber_cm⁻¹": 702, "degeneracy": 1, "lies": "in the gap between the host's phonon bands, from 627 to 740 cm⁻¹", "motion": "It's mostly a motion of other atoms, with under a tenth of its kinetic energy on B#1.", "shares_of_its_kinetic_energy": {"C#3": 0.27, "C#4": 0.23, "C#5": 0.07, "B#1": 0.07}, "moves_for_a_longest_of_1": {"B#1": "0.48 0.03 -0.21", "C#2": "-0.03 0.00 0.09", "C#3": "-0.66 0.64 -0.40", "C#4": "0.11 0.09 0.92", "C#5": "-0.08 -0.47 -0.17", "Mg#6": "-0.05 -0.06 0.07"}, "changes_of_bonds_with_those_moves": {"B#1–C#2": -0.56, "B#1–C#3": 1.27, "B#1–C#4": 1.13, "B#1–C#5": 0.45}, "isotopes_in_r²SCAN": [{"change": "¹⁰B in place of ¹¹B at B#1", "wavenumber_cm⁻¹": 704, "shift_cm⁻¹": 2.4}], "by_method_cm⁻¹": {"r²SCAN": 702, "HSE06": 717, "PBEsol": 706, "RPBE": 710}, "methods'_range_as_%_of_their_mean": 2.2}, {"r²SCAN_wavenumber_cm⁻¹": 667, "degeneracy": 1, "lies": "in the gap between the host's phonon bands, from 627 to 740 cm⁻¹", "shares_of_its_kinetic_energy": {"C#4": 0.31, "C#3": 0.31, "B#1": 0.1}, "moves_for_a_longest_of_1": {"B#1": "0.37 -0.12 0.46", "C#2": "0.05 -0.11 -0.09", "C#3": "-0.75 0.57 -0.32", "C#4": "0.04 -0.05 -1.00", "C#5": "0.00 0.05 0.02", "Mg#6": "-0.03 0.03 -0.03"}, "changes_of_bonds_with_those_moves": {"B#1–C#3": 1.51, "B#1–C#4": -1.46}, "isotopes_in_r²SCAN": [{"change": "¹⁰B in place of ¹¹B at B#1", "wavenumber_cm⁻¹": 672, "shift_cm⁻¹": 4.4}], "by_method_cm⁻¹": {"r²SCAN": 667, "HSE06": 690, "PBEsol": 687, "RPBE": 689}, "methods'_range_as_%_of_their_mean": 3.4}, {"r²SCAN_wavenumber_cm⁻¹": 660, "degeneracy": 1, "lies": "in the gap between the host's phonon bands, from 627 to 740 cm⁻¹", "motion": "It's mostly a motion of other atoms, with under a tenth of its kinetic energy on B#1.", "shares_of_its_kinetic_energy": {"C#2": 0.28, "C#5": 0.18, "B#1": 0.05, "C#4": 0.03, "C#3": 0.02}, "moves_for_a_longest_of_1": {"B#1": "-0.22 -0.38 0.14", "C#2": "-0.20 0.86 0.48", "C#3": "-0.13 -0.24 -0.03", "C#4": "-0.09 -0.18 -0.26", "C#5": "0.03 -0.76 -0.29", "Mg#6": "-0.02 -0.06 -0.08"}, "changes_of_bonds_with_those_moves": {"B#1–C#2": 0.29, "B#1–C#4": -0.4, "B#1–C#5": 0.51}, "isotopes_in_r²SCAN": [{"change": "¹⁰B in place of ¹¹B at B#1", "wavenumber_cm⁻¹": 662, "shift_cm⁻¹": 1.9}], "by_method_cm⁻¹": {"r²SCAN": 660, "HSE06": 663, "PBEsol": 646, "RPBE": 651}, "methods'_range_as_%_of_their_mean": 2.6}], "light_atoms_in_r²SCAN": [{"atom": "B#1", "neighbours_Å": {"C#2": 1.664, "C#3": 1.761, "C#4": 1.772, "C#5": 1.802}, "principal_axes": [{"axis": "-0.87 -0.23 0.44", "force_constant_eV/Å²": 18.8, "own_wavenumber_cm⁻¹": 681, "quartiles_cm⁻¹": [550, 630, 810]}, {"axis": "-0.49 0.28 -0.83", "force_constant_eV/Å²": 15.1, "own_wavenumber_cm⁻¹": 611, "quartiles_cm⁻¹": [550, 610, 630]}, {"axis": "-0.07 0.93 0.35", "force_constant_eV/Å²": 10.9, "own_wavenumber_cm⁻¹": 519, "quartiles_cm⁻¹": [450, 510, 550]}]}], "bonds_by_method_Å": {"B#1–C#2": {"r²SCAN": 1.664, "HSE06": 1.665, "PBEsol": 1.656, "RPBE": 1.659}}, "host_crystal": {"primitive_cell_Å": ["3.0779 0.0000 0.0000", "-1.5390 2.6655 0.0000", "0.0000 0.0000 10.0772"], "supercell_matrices": {"96 sites": [[4, 2, 0], [-2, 2, 0], [1, 2, 1]]}}, "run_times": ["r²SCAN relaxation, force constants and local modes, in VASP, in the small cell (96 atoms): 5,507 s on 16 vCPUs (AMD EPYC).", "HSE06 relaxation and displacements, in VASP, in the small cell (96 atoms): 2,186 s on 32 vCPUs (AMD EPYC).", "PBEsol relaxation and displacements, in VASP, in the small cell (96 atoms): 525 s on 16 vCPUs (AMD EPYC).", "RPBE relaxation and displacements, in VASP, in the small cell (96 atoms): 991 s on 16 vCPUs (AMD EPYC).", "r²SCAN single point at another spin, in VASP, in the small cell (96 atoms): 143 s on 16 vCPUs (AMD EPYC)."]}